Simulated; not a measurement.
{"property": "local vibrational modes of a defect", "host": "silicon", "formula": "Si", "defect": "C on a site of Si", "symbol": "C_Si", "charge": "0", "space_group_of_the_host": "Fd-3m", "series": ["Local modes of an atom on a site of Si in silicon", "Local modes of C_Si in silicon, by charge", "Local modes of C_Si(0) across hosts"], "method": "Every value is calculated by DFT, and not measured, in the plane-wave PAW program VASP 6.6.1, and is in the meta-GGA r²SCAN unless it's under another method's name. The cell has 216 sites, on the lattice of r²SCAN in our DFT code, with one mean-value k-point, a cutoff of 500 eV and the PAW files C_GW_new and Si. Each run began with a rough one in PBEsol. The form and spin that it starts from were the lowest at this charge in HSE06, in a search of many sites, shapes and spins in our DFT code, on an earlier build, in which this charge is stable for some Fermi levels. That leaves out states whose carrier spreads into the host's bands. Such a search misses a lower form in about 4% of cases. r²SCAN relaxed that start, and moved the light atom (C#1) by ±0.02 Å along three axes. The other force constants began as the perfect supercell's in r²SCAN, with guessed springs for new bonds. Those that a local mode needs were then calculated, by further moves along it, until at least 95% of it lay along calculated moves. That analysis is by our own code. To compare methods, r²SCAN, the screened hybrid HSE06 and the GGAs PBEsol and RPBE were each set to relax the defect in a cell of 64 sites with one k-point, and to move it there along the highest of those modes, up to three (only the highest of a degenerate set), allowing for a small change in their shape. All keep that one lattice. Each method's own would change its values. There is no dispersion term, spin–orbit coupling, temperature or zero-point expansion of the lattice.", "lab_check": "For modes of heavier atoms, r²SCAN passed a check against 45 measured lines in semiconductors, with none in an oxide. It found no mode for one. Its harmonic values of the rest were 2.0% off on average and 9% at worst, and its changes between defects in one host were 8% off, with the right sign in 269 of the 270 that were over 3%. HSE06 was about 2% off, and PBEsol and RPBE 3 to 4% too low. Over both H and heavier atoms, 45 isotope shifts were 4.6% off. Most of the measured lines were read in abstracts, reviews and tables, and no mode in a gap of the host's bands was among them.", "known_error": "In four defects in silicon, a 2×2×2 k-mesh changed the local modes in this cell by at most 1.3%. But it changed the two of H beside Pt by 6% and 25%, and H beside Ag didn't converge on it, so a defect with a deep level and a soft bond can be much further off. Harder PAW files at 950 eV changed 115 defects' modes by 0.5% on average and 7% at most. Moving every atom changed three defects' by at most 0.2%. A mode near a band's edge can count as local in one cell and not in another, and one can be missed if it's weakly localised, above all in a gap, or if it lies mostly on a displaced neighbour. Under 1,000 cm⁻¹ HSE06's values, which come from its forces, are now and then rough. ", "definitions": "A local mode here lies outside the perfect crystal's phonon bands (over 1% above their top, or in a gap and 2.5% clear of them), and has at least 30% of its kinetic energy on the light atoms and their neighbours. The defect's other atoms may have modes of their own, which are given apart, and only where they were calculated and lie over 2% above the bands. The point group is that of the atoms within about 3 Å of the defect, to 0.05 Å. Modes that it makes degenerate are given as one, at their mean, since the cell's shape and its k-points can split them, and can lower the point group too. Wavenumbers are harmonic unless they're called anharmonic, and are for each element's commonest isotope. Whether a mode shows in infrared absorption or Raman scattering isn't calculated. A light atom's force constants and own wavenumbers are with every other atom held, along its three principal axes, and aren't lines of a spectrum. Its quartiles are those of the wavenumbers among which its kinetic energy along that axis is shared once all atoms move. Inside the host's bands these are rough, since they rest mostly on the perfect crystal's force constants, and are no sharp lines. A small v is a vacancy.", "structure_in_r²SCAN": {"shape": "One C lies on a 4-fold site of Si, with 4 Si at 2.02 Å.", "point_group": "Td", "atoms_Å": {"C#1": "0.000 0.000 0.000", "Si#2": "1.163 -1.165 -1.164", "Si#3": "-1.165 1.163 -1.164", "Si#4": "1.164 1.165 1.165", "Si#5": "-1.166 -1.166 1.165"}, "largest_force_left_eV/Å": 0.01}, "electrons_in_r²SCAN": {"net_spin_μB": 0, "least_gap_within_one_spin_at_the_k_point_eV": 1.1, "energies_of_other_net_spins_above_it_unrelaxed_with_64_sites_and_one_k_point_eV": {"2 μB": 1.25}}, "top_of_the_host's_phonon_bands_in_r²SCAN": "519 cm⁻¹, from the force constants of a perfect cell of 216 sites.", "local_modes": [{"r²SCAN_wavenumber_cm⁻¹": 595, "degeneracy": 3, "split_in_this_cell_into_cm⁻¹": [597, 597, 591], "lies": "15% above the host's phonon bands", "shares_of_its_kinetic_energy": {"C#1": 0.8, "Si#2": 0.04, "Si#3": 0.04, "Si#4": 0.04, "Si#5": 0.04}, "isotopes_in_r²SCAN": [{"change": "¹³C in place of ¹²C at C#1", "wavenumber_cm⁻¹": 577, "shift_cm⁻¹": -18.5}], "by_method_with_64_sites_and_one_k_point_cm⁻¹": {"r²SCAN": 590, "HSE06": 614, "PBEsol": 602, "RPBE": 587}, "methods'_range_as_%_of_their_mean": 4.5}], "light_atoms_in_r²SCAN": [{"atom": "C#1", "neighbours_Å": {"Si#3": 2.016, "Si#2": 2.016, "Si#4": 2.017, "Si#5": 2.019}, "principal_axes": [{"axis": "0.65 -0.75 -0.11", "force_constant_eV/Å²": 13.5, "own_wavenumber_cm⁻¹": 553, "quartiles_cm⁻¹": [600, 600, 600]}, {"axis": "0.48 0.29 0.83", "force_constant_eV/Å²": 13.5, "own_wavenumber_cm⁻¹": 552, "quartiles_cm⁻¹": [600, 600, 600]}, {"axis": "0.59 0.59 -0.55", "force_constant_eV/Å²": 13.2, "own_wavenumber_cm⁻¹": 547, "quartiles_cm⁻¹": [590, 590, 590]}]}], "bonds_by_method_with_64_sites_and_one_k_point_Å": {"mean from C#1 to Si#3, Si#2, Si#4 and Si#5": {"r²SCAN": 2.029, "HSE06": 2.024, "PBEsol": 2.017, "RPBE": 2.027}}, "host_crystal": {"primitive_cell_Å": ["0.0000 2.7221 -2.7221", "-2.7221 -2.7221 0.0000", "0.0000 2.7221 2.7221"], "supercell_matrices": {"216 sites": [[-3, -6, -3], [-3, 0, 3], [-3, 0, -3]], "64 sites": [[-2, -4, -2], [-2, 0, 2], [-2, 0, -2]]}}, "run_times": ["r²SCAN relaxation, force constants and local modes, in VASP, in the main cell (216 atoms): 3,714 s on 32 vCPUs (Intel Xeon).", "r²SCAN relaxation and displacements, in VASP, in the small cell (64 atoms): 243 s on 16 vCPUs (AMD EPYC).", "HSE06 relaxation and displacements, in VASP, in the small cell (64 atoms): 264 s on 16 vCPUs (AMD EPYC).", "PBEsol relaxation and displacements, in VASP, in the small cell (64 atoms): 65 s on 16 vCPUs (Intel Xeon).", "RPBE relaxation and displacements, in VASP, in the small cell (64 atoms): 99 s on 16 vCPUs (AMD EPYC).", "r²SCAN single point at another spin, in VASP, in the small cell (64 atoms): 72 s on 16 vCPUs (AMD EPYC)."]}